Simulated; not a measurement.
{"reaction": "Co(CH2CHCH2)(CO)3 + Si2H6 → CoH(CO)3 + CH2CHCH2SiH2SiH3", "what": "Exchange of ligands in the gas: CH2CHCH2 on Co changes places with H on the Si of Si2H6.", "abbreviations": {"CH2CHCH2": "allyl"}, "about": "One reaction of two uncharged molecules in the gas. The first is a precursor for atomic layer or chemical vapour deposition, a fragment of one or the product of its earlier exchanges, and the other a co-reactant, etchant, by-product or radical that it may meet. Such reactions run where doses overlap, and are only analogues of those on a surface. The reaction was listed by rule, so the same pair may react faster in another way, and its molecules may never have been made. Each is taken as a monomer, though some, such as BH3 and many of Al's, dimerise. Formulas show which atoms are joined, and no multiple bonds.", "method": {"program": "PySCF 2.15.1, in Gaussian basis sets with density fitting. Elements beyond Kr have scalar-relativistic core potentials, and lighter ones no relativity.", "search": "The learned potential OrbMol-v2 searched each molecule's shapes, conformers and spins. It sought the path from random guesses with the bonds half made, and by drawing the free molecules together, and followed each saddle down on both sides. Isomers of one complex are taken to interconvert freely.", "structures": "The lowest few forms of each molecule and the lowest path's saddles were relaxed in ωB97X-D3(BJ), in def2-TZVP with def2-SVP on C and H. So were that path's intermediates, and the reactants' complex and the deepest one where the potential binds them by over 34 kJ/mol, in one whole spin. That functional also gave the harmonic vibrations (by finite differences), the dipoles, the Mayer bond orders and the Hirshfeld charges, whose free atoms are spherical, spin-restricted Hartree–Fock ones.", "energies": "Single points on those structures in def2-TZVPD, with no counterpoise correction. ωB97M-V is the main method, and each molecule has the spin that is lowest in it. Open shells are unrestricted, and so is a singlet saddle, pair's complex or molecule with a partly filled d shell, where ωB97X-D3(BJ) finds that lower. Those states were tested for stability only in that functional, from which the others start. The d⁰ molecules of Cr, Ru and Os were tested too, unless a doubt says otherwise, but are taken as open shells only where all four functionals prefer that by 8 kJ/mol or more, since exact exchange favours it. Other singlet molecules are restricted and untested. r²SCAN has no exact exchange, and usually puts barriers too low. Spin–orbit coupling is left out, but for the levels of free O, OH and halogen atoms, which are from separate first-order PBE0 runs in our DFT code.", "CCSD(T)": "On restricted Hartree–Fock orbitals with a frozen core, in def2-TZVPP, plus MP2's change on going to def2-QZVPP. It isn't extrapolated to a complete basis. Transition metals' outer s and p shells, and the d shells of Ga to Br and In to I, are correlated in these valence bases with no counterpoise correction, which overbinds their saddles and complexes (by up to 26 kJ/mol, or 39%, in a few tests in MP2).", "thermal_terms": "Ideal gases at 1 bar, of rigid rotors with unscaled harmonic vibrations, each in one conformer. The entropy of modes under about 100 cm⁻¹ is damped by Grimme's formula. All the methods share these terms."}, "known_errors": ["Against measurements on small molecules, ωB97M-V missed three of our five marks. Its reaction enthalpies are off by 7 kJ/mol on average (8%) in 27 cases with no transition metal, which passed, and by 20 (24%) in 14 with one, which missed. Its 16 rates of abstraction are off threefold on average, which passed. Its 12 other rates are off twentyfold, and their changes between like cases by 106%, which missed. The worst are its only two of transition metals: Ti(NMe2)4 with NH3 is ten million times too slow, for no known reason, and Fe(CO)4 with H2, which changes spin, 20,000 times too fast. Its 20 activation energies are off by 7 kJ/mol (42%), which missed. In that order CCSD(T), which lacks that Ti case, is off by 6%, 16%, elevenfold, eightfold and 21%. Four more cases have no calculated rate. Nearly all the rates are of silanes and germanes, and none is of Mo, W, Ru, Rh or Ir, nor of an exchange between centres, a silylation, an addition to an oxo or a transfer of O.", "In 47 random cases with a rate, most of them small, a separate search from other random starts gave one over ten times higher in 1 (2%), by 300,000 times, and over ten times lower in 2.", "DFT refines only the potential's lowest saddle for a stage, unless that fails. "], "molecules": {"Co(CH2CHCH2)(CO)3": {"spin": "singlet", "reacting_bonds": ["Co–C 1.99 Å, order 0.48; summed over that group's 3 donor atoms, 1.93"], "charges_e": ["Co -0.02"], "dipole_D": 1.75, "symmetry_number": 1}, "Si2H6": {"spin": "singlet", "reacting_bonds": ["Si–H 1.49 Å, order 0.95"], "charges_e": ["Si +0.20"], "dipole_D": 0.0, "symmetry_number": 6}, "CoH(CO)3": {"spin": "singlet", "reacting_bonds": ["Co–H 1.50 Å, order 0.70"], "charges_e": ["Co -0.07"], "dipole_D": 0.45, "symmetry_number": 2}, "CH2CHCH2SiH2SiH3": {"spin": "singlet", "reacting_bonds": ["Si–C 1.89 Å, order 1.04"], "charges_e": ["Si +0.23"], "dipole_D": 0.81, "symmetry_number": 1}}, "reaction_enthalpy_at_298_K_kJ_mol": {"ωB97M-V": 64.8, "PW6B95-D3(BJ)": 64.2, "PBE0-D3(BJ)": 66.7, "r²SCAN-D4": 98.6, "CCSD(T)": 103.1, "range": "38.9 kJ/mol, 49% of their mean size", "signs": "agree"}, "of_which_zero_point_kJ_mol": -4.8, "reaction_entropy_at_298_K_J_mol_K": 43.9, "ωB97M-V_reaction_free_energy_at_1_bar_kJ_mol": {"100 °C": 48.6, "200 °C": 44.5, "300 °C": 40.5, "400 °C": 36.4}, "paths": [{"whole_spin": "singlet", "tries": 216, "path": "The lowest found, which DFT didn't confirm whole, so it has no rate. A lower one may exist.", "stages": [{"saddle_between": "an intermediate that of the reacting bonds has only the old Co–C and the new Co–H and the products' complex, by descents in DFT", "enthalpy_over_the_free_reactants_at_298_K_kJ_mol": {"ωB97M-V": 117.7, "PW6B95-D3(BJ)": 121.3, "PBE0-D3(BJ)": 118.3, "r²SCAN-D4": 130.4, "range": "12.7 kJ/mol, 10% of their mean size", "signs": "agree"}, "of_which_zero_point_kJ_mol": 0.0, "entropy_at_298_K_J_mol_K": -155.1, "parting": ["Co–C 2.30 Å, order 0.34; summed over that group's 3 donor atoms, 0.37", "Si–H 2.66 Å, order 0.03"], "forming": ["Co–H 1.48 Å, order 0.75", "Si–C 2.09 Å, order 0.68"], "other_bonds_between_the_two": ["Co–Si 2.47 Å, order 0.41"], "charge_on_the_first_reactants_atoms_e": 0.07, "structure_Å": "Co 0.00 0.00 0.00; C -1.16 3.23 -1.76; H -0.98 3.64 -0.75; H -0.97 3.90 -2.60; C -1.58 1.98 -1.95; H -1.74 1.63 -2.98; C -1.88 1.01 -0.86; H -2.95 0.73 -0.87; H -1.77 1.49 0.12; C 1.20 -1.28 -0.02; O 2.08 -2.02 -0.01; C -0.83 -0.53 1.53; O -1.35 -0.90 2.48; C 0.84 1.57 0.47; O 1.46 2.49 0.70; Si -1.69 -0.96 -1.51; H -2.65 -1.68 -0.63; H -2.48 -0.56 -2.72; H 0.68 0.23 -1.30; Si -0.31 -2.57 -2.49; H 0.89 -1.94 -3.11; H -1.07 -3.28 -3.56; H 0.14 -3.57 -1.50"}], "lowest_complexes_found": [{"what": "the products' complex", "enthalpy_over_the_free_reactants_at_298_K_kJ_mol": {"ωB97M-V": -21.4, "PW6B95-D3(BJ)": -10.5, "PBE0-D3(BJ)": -24.3, "r²SCAN-D4": -13.7, "range": "13.8 kJ/mol, 79% of their mean size", "signs": "agree"}, "entropy_at_298_K_J_mol_K": -163.9, "parting": ["Co–C 2.07 Å, order 0.59; summed over that group's 3 donor atoms, 1.18", "Si–H 2.76 Å, order 0.00"], "forming": ["Co–H 1.46 Å, order 0.72", "Si–C 1.89 Å, order 1.04"], "charge_on_the_first_reactants_atoms_e": -0.01}]}], "doubts": ["Some of these results are doubtful; see the notes after them."], "notes_on_the_results": {"doubts": ["CCSD(T) is unsure for Co(CH2CHCH2)(CO)3, whose T1 diagnostic is 0.052.", "CCSD(T) is unsure for CoH(CO)3, whose T1 diagnostic is 0.051.", "The singlet saddle has a second imaginary mode, of 88i cm⁻¹, which is counted as real. A lower structure may lie near.", "On the potential the singlet saddle's descent towards the reactants stops in a strained form, about 47 kJ/mol over them. The way between the two wasn't sought, so the barrier may be higher.", "In DFT the singlet path stops at an intermediate, and the rest of the way wasn't followed, so a higher saddle may have been missed."]}, "run_times": ["search over shapes, conformers and spins, with the learned potential OrbMol-v2, 4 runs (8 to 15 atoms): 16 to 78 s each on 4 vCPUs (AMD EPYC, Intel Xeon).", "ωB97X-D3(BJ) relaxations and vibrations, and single points in four functionals, in PySCF, 2 runs (15 atoms): 366 to 2,497 s each on 8 vCPUs (AMD EPYC).", "ωB97X-D3(BJ) relaxations and vibrations, and single points in four functionals, in PySCF (8 atoms): 60 s on 4 vCPUs (AMD EPYC).", "ωB97X-D3(BJ) relaxations and vibrations, and single points in four functionals, in PySCF (8 atoms): 3,042 s on 16 vCPUs (AMD EPYC).", "search for a reaction's path, with the learned potential OrbMol-v2, 2 runs (23 atoms): 736 to 1,732 s each on 16 vCPUs (AMD EPYC, Intel Xeon).", "ωB97X-D3(BJ) saddle search and vibrations, and single points in four functionals, in PySCF (23 atoms): 12,253 s on 16 vCPUs (Intel Xeon).", "ωB97X-D3(BJ) relaxation of a complex, its vibrations, and single points in four functionals, in PySCF (23 atoms): 3,353 s on 16 vCPUs (AMD EPYC).", "CCSD(T) in a triple-zeta basis, and MP2 in that and a quadruple-zeta one, in PySCF (15 atoms): 4,518 s on 32 vCPUs (AMD EPYC).", "CCSD(T) in a triple-zeta basis, and MP2 in that and a quadruple-zeta one, in PySCF (8 atoms): 59 s on 4 vCPUs (AMD EPYC).", "CCSD(T) in a triple-zeta basis, and MP2 in that and a quadruple-zeta one, in PySCF, 2 runs (8 to 15 atoms): 552 to 738 s each on 16 vCPUs (AMD EPYC, Intel Xeon)."]}